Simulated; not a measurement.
{"material": "Pnma Sr₃SiO(010) on Pna2₁ CdP₂(010)", "family": "junctions of semiconductors and insulators", "design": {"substrate": "CdP2", "film": "Sr3SiO", "fit": 1}, "method": "One abrupt interface between two stoichiometric slabs in vacuum, at 0 K, with the film strained to the substrate. Indices are on the axes of each space group's standard setting. Each crystal was relaxed beforehand in r²SCAN+rVV10 in VASP. The learned potential PET-MAD ranked its faces and endings, and with D3 chose the arrangement, and but for magnetic metals and some other magnets set the film's thinning and inner displacements and each slab's far face, which DFT holds as they are. r²SCAN+rVV10 in our DFT code (PAW, 480 eV, dipole correction) relaxed up to 6 Å on each side of the interface, and the same atoms of each slab alone, for up to three pairs of endings. The values are those of the pair with the highest work of separation less the cost of its two cuts, which is the potential's less what the bare slabs gain in DFT. Band edges are those of the unstrained bulk crystals in HSE06, plus any spin–orbit shift from r²SCAN in VASP, lined up by the atoms' potentials in each slab's middle, and followed to the interface along any field there.", "check_against_measurements": {"summary": "The valence offsets were compared with published measurements on 103 pairs, whatever face was measured, and the conduction offsets on 40, many of them derived from measured gaps. They were 0.91 and 0.93 eV off (root mean square). Half of the valence offsets were within 0.38 eV, but 19 missed by over 1 eV, and the worst by 3.9 eV. Sorted afterwards, those with a face that is said to be made neutral by a partly filled plane, or with a warning of a field, did no better than predicting no change, and those with a gap of over 6 eV were about 1.2 eV off. The work and the dipole are unchecked. About a fifth of the library was added after this comparison: most of its magnets, ordered alloys and semimetals, every crystal of over 24 atoms, and those with Pr, Nd or a noble gas.", "properties": {"valence offset": {"bar": "missed, with a mean error in a change of 0.92 eV, against a bar of 0.35 and 1.76 for predicting no change", "least_change_taken_as_resolved": "0.95 eV"}, "conduction offset": {"bar": "missed, with a mean error in a change of 0.70 eV, against a bar of 0.35 and 1.42 for predicting no change", "least_change_taken_as_resolved": "0.95 eV"}}}, "warnings": ["Nothing tests how far the two crystals would react in time, or whether this interface could be grown. Other faces, endings or oxygen contents can give very different values."], "caution": "Some of these results are doubtful; see the notes after them.", "substrate": {"formula": "CdP2", "space_group": "Pna2_1", "lattice_lengths_A": [9.919, 5.402, 5.17], "face": "(010)", "cells_in_the_ending": 1, "outer_planes_before_relaxing": "Cd, P at 0.9 Å, P at 1.8 Å, CdP at 2.6 Å (the cut goes through a plane of P₂, and leaves it partly filled, with P)", "on_the_relaxed_bare_face": "each element's outermost atom lies at a depth of 0.0 Å for Cd and 0.3 Å for P", "hse06_gap_eV": 2.12, "r2scan_rvv10_gap_without_spin_orbit_coupling_eV": 1.6, "spin_orbit_coupling_included": true, "bare_ionisation_energy_eV": 4.51, "bare_electron_affinity_eV": 2.39}, "film": {"formula": "Sr3SiO", "space_group": "Pnma", "lattice_lengths_A": [7.107, 10.057, 7.12], "face": "(010)", "cells_in_the_ending": 1, "outer_planes_before_relaxing": "Sr₂O, Sr₂Si₂ at 2.5 Å (the cut goes through a plane of Sr₄O₂, and leaves it partly filled, with Sr₂O)", "on_the_relaxed_bare_face": "each element's outermost atom lies at a depth of 0.0 Å for O, 0.1 Å for Sr and 2.1 Å for Si", "note": "The lattice lengths are the unstrained crystal's, and the bare levels the strained film's.", "hse06_gap_eV": 0.68, "r2scan_rvv10_gap_without_spin_orbit_coupling_eV": 0.47, "spin_orbit_coupling_included": true, "bare_ionisation_energy_eV": 2.34, "bare_electron_affinity_eV": 1.66}, "fit": "2 cells of Sr₃SiO(010) on 2 of CdP₂(010), with [101] along [100], in 102.6 Å² and 184 atoms; the film is strained by +2.8% and −1.4% in the plane and −0.2% along its normal", "values": {"valence_offset_eV": 0.69, "conduction_offset_eV": -0.74, "work_of_separation_J_per_m2": 1.74, "shortest_distance_across_A": 2.19, "interface_dipole_eV": -1.48, "alignment": "straddling (type I), with the lower conduction edge in Sr₃SiO and the higher valence edge in Sr₃SiO"}, "standard_errors": {}, "definitions": {"valence_offset_eV": "The film's valence edge less the substrate's.", "conduction_offset_eV": "The film's conduction edge less the substrate's.", "work_of_separation_J_per_m2": "The energy to part the interface into two relaxed slabs, with the film still strained.", "shortest_distance_across_A": "The shortest distance between an atom of the substrate and one of the film.", "interface_dipole_eV": "How far joining raises the film's levels against the substrate's, from where a common vacuum level puts them."}, "search": ["the learned potential PET-MAD, with D3's dispersion, relaxed 32 placings, and has a work of separation of 1.75 J/m² for this one", "CdP₂ ends, before relaxing and in one cell of its face, in Cd, P at 0.9 Å, P at 1.8 Å, CdP at 2.6 Å (the cut goes through a plane of P₂, and leaves it partly filled, with P)", "Sr₃SiO ends, before relaxing and in one cell of its face, in Sr₂O, Sr₂Si₂ at 2.5 Å (the cut goes through a plane of Sr₄O₂, and leaves it partly filled, with Sr₂O)"], "other_endings": [], "bonding": "shortest distance across 2.19 Å (O–Cd, the film's atom first); contacts within 1.17 times their covalent radii and 0.7 Å of both atoms' shortest: O–Cd 1.9 per nm² at 2.19–2.30 Å, Si–Cd 1.9 per nm² at 2.50–2.57 Å, Sr–P 13.6 per nm² at 2.93–3.46 Å, Sr–Cd 1.9 per nm² at 3.47–3.60 Å", "structure": {"cell_A": [[0.0, 9.919, 0.0], [-10.34, 0.0, 0.0], [0.0, 0.0, 57.6]], "symbols": "Cd P P P Cd P P Cd P P Cd P P Cd P P Cd P P Cd P P Cd P P Cd P P Cd P P Cd P P Cd P P Cd P P P Cd Cd P P P Cd P P Cd P P Cd P P Cd P P Cd P P Cd P P Cd P P Cd P P Cd P P Cd P P Cd P P Cd P P P Cd O Sr Sr Sr Sr Si Si Sr Sr O O Sr Sr Sr Sr Si Si Sr Sr O O Sr Sr Sr Sr Si Si Sr Sr O O Sr Sr Sr Sr Si Si Sr Sr O O Sr Sr Sr Sr Si Si Sr Sr O O Sr Sr Sr Sr Si Si Sr Sr O O Sr Sr Sr Sr Si Si Sr Sr O O Sr Sr Sr Sr Si Si Sr Sr O O Sr Sr Sr Sr Si Si Sr Sr O O Sr Sr Sr Sr Si Si Sr Sr O", "substrate_atoms": 84, "positions_from_the_learned_potential_A": [[-5.3, 1.21, 6.67], [-2.01, 9.59, 7.09], [-3.31, 1.17, 8.15], [-0.75, 8.57, 8.55], [-2.78, 3.35, 9.31], [-4.47, 9.91, 9.59], [-4.5, 5.18, 9.71], [-2.53, 8.37, 10.42], [-0.75, 3.81, 10.76], [-3.4, 6.15, 11.32], [-5.18, 1.51, 11.57], [-1.83, 4.93, 12.28], [-1.81, 9.86, 12.49], [-5.17, 6.48, 13.17], [-3.38, 1.19, 13.4], [-0.79, 8.73, 14.03], [-2.58, 3.44, 14.26], [-4.4, 0.06, 14.94], [-4.4, 5.02, 15.19], [-2.58, 8.4, 15.88], [-0.79, 3.77, 16.1], [-3.38, 6.15, 16.73], [-5.17, 1.52, 16.96], [-1.81, 4.9, 17.64], [-1.81, 9.86, 17.89], [-5.17, 6.48, 18.58], [-3.38, 1.19, 18.8], [-0.79, 8.73, 19.44], [-2.58, 3.44, 19.66], [-4.36, 0.02, 20.31], [-4.37, 5.08, 20.58], [-2.57, 8.35, 21.23], [-0.86, 3.78, 21.55], [-3.35, 6.15, 22.16], [-5.12, 1.58, 22.17], [-1.97, 4.76, 23.14], [-1.68, 9.89, 23.08], [-5.27, 6.64, 23.85], [-3.26, 1.3, 23.94], [-0.6, 8.61, 24.41], [-4.41, 0.36, 25.51], [-0.87, 4.53, 26.78], [-0.13, 1.21, 6.67], [-7.18, 9.59, 7.09], [-8.48, 1.17, 8.15], [-5.92, 8.57, 8.55], [-7.95, 3.35, 9.31], [-9.64, 9.91, 9.59], [-9.67, 5.18, 9.71], [-7.7, 8.37, 10.42], [-5.92, 3.81, 10.76], [-8.57, 6.15, 11.32], [-0.01, 1.51, 11.57], [-7.0, 4.93, 12.28], [-6.98, 9.86, 12.49], [-10.34, 6.48, 13.17], [-8.55, 1.19, 13.4], [-5.96, 8.73, 14.03], [-7.75, 3.44, 14.26], [-9.57, 0.06, 14.94], [-9.57, 5.02, 15.19], [-7.75, 8.4, 15.88], [-5.96, 3.77, 16.1], [-8.55, 6.15, 16.73], [-10.34, 1.52, 16.96], [-6.98, 4.9, 17.64], [-6.98, 9.86, 17.89], [-10.34, 6.48, 18.58], [-8.55, 1.19, 18.8], [-5.96, 8.73, 19.44], [-7.75, 3.44, 19.66], [-9.54, 0.04, 20.34], [-9.59, 5.05, 20.71], [-7.81, 8.3, 21.3], [-5.94, 3.84, 21.48], [-8.61, 6.08, 22.36], [-10.19, 1.6, 22.33], [-6.94, 4.82, 23.12], [-6.95, 0.04, 23.07], [-0.03, 6.06, 24.42], [-8.43, 1.21, 24.15], [-5.89, 8.93, 24.63], [-9.41, 9.73, 25.48], [-7.36, 8.73, 26.68], [-9.45, 1.23, 50.93], [-9.54, 8.99, 50.71], [-7.35, 1.78, 50.71], [-9.42, 5.87, 48.62], [-0.09, 1.87, 48.92], [-7.17, 9.2, 48.59], [-1.75, 8.97, 48.58], [-7.26, 1.72, 46.46], [-9.52, 8.9, 46.53], [-4.56, 1.39, 46.17], [-9.83, 1.46, 46.1], [-2.02, 1.15, 45.83], [-10.13, 3.89, 45.81], [-10.04, 6.71, 43.63], [-9.47, 1.16, 43.63], [-2.11, 3.8, 43.63], [-7.34, 3.81, 43.63], [-10.07, 3.9, 41.44], [-2.04, 1.16, 41.4], [-9.79, 1.42, 41.12], [-4.63, 1.42, 41.12], [-9.51, 8.86, 40.81], [-7.21, 1.68, 40.85], [-9.54, 6.05, 38.62], [-10.11, 1.68, 38.61], [-7.14, 8.95, 38.62], [-1.92, 8.95, 38.62], [-7.21, 1.68, 36.38], [-9.51, 8.86, 36.42], [-4.62, 1.42, 36.11], [-9.8, 1.42, 36.11], [-2.04, 1.16, 35.83], [-10.07, 3.9, 35.79], [-10.04, 6.71, 33.6], [-9.47, 1.16, 33.6], [-2.11, 3.8, 33.6], [-7.34, 3.81, 33.6], [-9.88, 3.91, 31.16], [-2.08, 1.41, 31.13], [-9.78, 1.43, 31.11], [-4.69, 1.41, 31.1], [-9.96, 8.89, 30.98], [-7.22, 1.44, 31.09], [-9.47, 6.62, 28.49], [-9.39, 1.46, 28.4], [-7.2, 8.77, 29.17], [-2.05, 8.96, 28.92], [-8.18, 3.72, 25.77], [-1.53, 1.18, 26.34], [-10.09, 2.7, 26.5], [-4.28, 6.19, 50.93], [-4.37, 4.03, 50.71], [-2.18, 6.74, 50.71], [-4.25, 0.91, 48.62], [-5.26, 6.83, 48.92], [-2.0, 4.24, 48.59], [-6.92, 4.01, 48.58], [-2.09, 6.68, 46.46], [-4.35, 3.94, 46.53], [-9.73, 6.35, 46.17], [-4.66, 6.42, 46.1], [-7.19, 6.11, 45.83], [-4.96, 8.85, 45.81], [-4.87, 1.75, 43.63], [-4.3, 6.12, 43.63], [-7.28, 8.76, 43.63], [-2.17, 8.77, 43.63], [-4.9, 8.86, 41.44], [-7.21, 6.12, 41.4], [-4.62, 6.38, 41.12], [-9.8, 6.38, 41.12], [-4.34, 3.9, 40.81], [-2.04, 6.64, 40.85], [-4.37, 1.09, 38.62], [-4.94, 6.64, 38.61], [-1.97, 3.99, 38.62], [-7.09, 3.99, 38.62], [-2.04, 6.64, 36.38], [-4.34, 3.9, 36.42], [-9.79, 6.38, 36.11], [-4.62, 6.38, 36.11], [-7.21, 6.12, 35.83], [-4.9, 8.86, 35.79], [-4.87, 1.75, 33.6], [-4.3, 6.12, 33.6], [-7.28, 8.76, 33.6], [-2.17, 8.77, 33.6], [-4.61, 8.79, 31.25], [-7.22, 6.31, 31.35], [-4.67, 6.31, 31.16], [-9.87, 6.39, 31.03], [-4.68, 3.89, 30.8], [-2.14, 6.36, 30.68], [-4.77, 1.08, 28.48], [-5.23, 6.23, 28.22], [-2.55, 3.89, 28.55], [-7.29, 3.9, 28.88], [-2.75, 7.51, 26.19], [-4.13, 3.86, 25.39], [-4.56, 6.04, 25.93]], "relaxed_positions_A": [[-5.3, 1.21, 6.67], [-2.01, 9.59, 7.09], [-3.31, 1.17, 8.15], [-0.75, 8.57, 8.55], [-2.78, 3.35, 9.31], [-4.47, 9.91, 9.59], [-4.5, 5.18, 9.71], [-2.53, 8.37, 10.42], [-0.75, 3.81, 10.76], [-3.4, 6.15, 11.32], [-5.18, 1.51, 11.57], [-1.83, 4.93, 12.28], [-1.81, 9.86, 12.49], [-5.17, 6.48, 13.17], [-3.38, 1.19, 13.4], [-0.79, 8.73, 14.03], [-2.58, 3.44, 14.26], [-4.4, 0.06, 14.94], [-4.4, 5.02, 15.19], [-2.58, 8.4, 15.88], [-0.79, 3.77, 16.1], [-3.38, 6.15, 16.73], [-5.17, 1.52, 16.96], [-1.81, 4.9, 17.64], [-1.81, 9.86, 17.89], [-5.17, 6.48, 18.58], [-3.38, 1.19, 18.8], [-0.79, 8.73, 19.44], [-2.58, 3.44, 19.66], [-4.37, 0.02, 20.32], [-4.37, 5.07, 20.59], [-2.56, 8.36, 21.23], [-0.83, 3.76, 21.55], [-3.34, 6.15, 22.17], [-5.13, 1.56, 22.19], [-1.94, 4.76, 23.14], [-1.68, 9.87, 23.11], [-5.26, 6.63, 23.85], [-3.24, 1.31, 23.93], [-0.64, 8.62, 24.52], [-4.41, 0.41, 25.5], [-0.95, 4.59, 26.74], [-0.13, 1.21, 6.67], [-7.18, 9.59, 7.09], [-8.48, 1.17, 8.15], [-5.92, 8.57, 8.55], [-7.95, 3.35, 9.31], [-9.64, 9.91, 9.59], [-9.67, 5.18, 9.71], [-7.7, 8.37, 10.42], [-5.92, 3.81, 10.76], [-8.57, 6.15, 11.32], [-0.01, 1.51, 11.57], [-7.0, 4.93, 12.28], [-6.98, 9.86, 12.49], [-10.34, 6.48, 13.17], [-8.55, 1.19, 13.4], [-5.96, 8.73, 14.03], [-7.75, 3.44, 14.26], [-9.57, 0.06, 14.94], [-9.57, 5.02, 15.19], [-7.75, 8.4, 15.88], [-5.96, 3.77, 16.1], [-8.55, 6.15, 16.73], [-10.34, 1.52, 16.96], [-6.98, 4.9, 17.64], [-6.98, 9.86, 17.89], [-10.34, 6.48, 18.58], [-8.55, 1.19, 18.8], [-5.96, 8.73, 19.44], [-7.75, 3.44, 19.66], [-9.55, 0.05, 20.35], [-9.58, 5.05, 20.71], [-7.8, 8.31, 21.29], [-5.94, 3.83, 21.5], [-8.6, 6.11, 22.36], [-10.17, 1.59, 22.38], [-6.95, 4.81, 23.14], [-6.96, 0.03, 23.11], [-0.03, 6.09, 24.38], [-8.42, 1.19, 24.24], [-5.85, 8.93, 24.64], [-9.41, 9.71, 25.57], [-7.3, 8.74, 26.69], [-9.47, 1.24, 50.91], [-9.55, 8.99, 50.69], [-7.37, 1.79, 50.69], [-9.44, 5.88, 48.6], [-0.11, 1.88, 48.9], [-7.19, 9.21, 48.57], [-1.77, 8.98, 48.56], [-7.28, 1.73, 46.44], [-9.53, 8.91, 46.51], [-4.57, 1.4, 46.15], [-9.85, 1.47, 46.08], [-2.03, 1.15, 45.8], [-10.15, 3.9, 45.79], [-10.05, 6.72, 43.61], [-9.49, 1.17, 43.61], [-2.12, 3.81, 43.61], [-7.35, 3.82, 43.61], [-10.09, 3.91, 41.42], [-2.05, 1.17, 41.38], [-9.81, 1.43, 41.1], [-4.64, 1.43, 41.1], [-9.53, 8.87, 40.79], [-7.23, 1.69, 40.83], [-9.56, 6.06, 38.59], [-10.13, 1.69, 38.59], [-7.16, 8.96, 38.59], [-1.93, 8.96, 38.59], [-7.23, 1.68, 36.36], [-9.53, 8.87, 36.4], [-4.64, 1.43, 36.08], [-9.81, 1.43, 36.08], [-2.05, 1.17, 35.81], [-10.09, 3.91, 35.77], [-10.05, 6.72, 33.57], [-9.49, 1.17, 33.58], [-2.12, 3.81, 33.57], [-7.35, 3.82, 33.58], [-9.79, 3.92, 31.18], [-2.09, 1.48, 31.11], [-9.8, 1.43, 31.1], [-4.7, 1.42, 31.08], [-9.97, 8.89, 31.0], [-7.23, 1.38, 31.09], [-9.51, 6.68, 28.45], [-9.4, 1.44, 28.42], [-7.19, 8.79, 29.18], [-2.06, 8.96, 28.97], [-8.24, 3.74, 25.79], [-1.53, 1.21, 26.32], [-10.12, 2.74, 26.59], [-4.3, 6.2, 50.91], [-4.38, 4.03, 50.69], [-2.2, 6.75, 50.69], [-4.27, 0.92, 48.6], [-5.28, 6.84, 48.9], [-2.02, 4.25, 48.57], [-6.94, 4.02, 48.56], [-2.1, 6.69, 46.44], [-4.36, 3.95, 46.51], [-9.74, 6.36, 46.15], [-4.68, 6.43, 46.08], [-7.2, 6.11, 45.8], [-4.98, 8.86, 45.79], [-4.88, 1.76, 43.61], [-4.32, 6.13, 43.61], [-7.29, 8.77, 43.61], [-2.18, 8.78, 43.61], [-4.92, 8.87, 41.42], [-7.22, 6.13, 41.38], [-4.64, 6.39, 41.1], [-9.81, 6.39, 41.1], [-4.36, 3.91, 40.79], [-2.06, 6.64, 40.83], [-4.39, 1.1, 38.59], [-4.96, 6.65, 38.59], [-1.99, 4.0, 38.59], [-7.1, 4.0, 38.59], [-2.06, 6.64, 36.36], [-4.36, 3.91, 36.4], [-9.81, 6.39, 36.08], [-4.64, 6.39, 36.08], [-7.22, 6.13, 35.81], [-4.92, 8.87, 35.77], [-4.88, 1.76, 33.57], [-4.32, 6.13, 33.58], [-7.29, 8.77, 33.57], [-2.18, 8.78, 33.58], [-4.58, 8.8, 31.21], [-7.22, 6.38, 31.33], [-4.66, 6.31, 31.14], [-9.89, 6.4, 31.01], [-4.76, 3.89, 30.86], [-2.15, 6.28, 30.69], [-4.82, 1.17, 28.45], [-5.26, 6.2, 28.21], [-2.63, 3.77, 28.51], [-7.32, 3.91, 28.96], [-2.8, 7.51, 26.19], [-4.19, 3.85, 25.19], [-4.57, 6.0, 25.95]], "largest_force_eV_per_A": 0.037}, "notes_on_the_results": {"warnings": ["CdP₂'s bare levels, and so the dipole, are those of its partly filled plane, and may be far from a real surface's. So may the line-up, where the crystals hardly bond.", "Alone, the slab of Sr₃SiO has states deep in its gap, as a face that isn't fully reconstructed does. Its bare levels, the dipole and the work may therefore be far from a real surface's, and so may the line-up where the crystals hardly bond.", "The joined cell has next to no gap in r²SCAN, so the offsets depend on how the states there are filled.", "The joined cell has rearranged, moving an atom of Cd in CdP₂ by 4.2 Å and an atom of Sr in Sr₃SiO by 3.3 Å, and another search could end elsewhere.", "The crystals have begun to react or mix, and the values include that. These atoms have lost at least half of their shortest bonds to their own crystal, and are bonded to the other: 1 Cd of CdP₂ (from P to O).", "Alone, the slab of Sr₃SiO has rearranged, moving an atom of Sr by 3.0 Å, much as in the joined cell. Its bare levels are that slab's, and the work is measured against it."]}, "run_times": ["structure search with the learned potential PET-MAD and D3 (184 atoms): 595 s on 16 vCPUs (AMD EPYC).", "r²SCAN+rVV10 potentials and edges of a bulk crystal in our DFT code, 2 runs (12 to 20 atoms): 7 to 8 s each on 16 vCPUs (AMD EPYC).", "HSE06 band edges of a bulk crystal in our DFT code (12 atoms): 13 s on 16 vCPUs (AMD EPYC).", "HSE06 band edges of a bulk crystal in our DFT code (20 atoms): 11 s on 60 vCPUs (AMD EPYC).", "r²SCAN+rVV10 relaxation of a slab in our DFT code, 3 runs (84 to 184 atoms): 84 to 814 s each on 16 vCPUs (Intel Xeon).", "r²SCAN+rVV10 single point of a slab in our DFT code, 3 runs (84 to 184 atoms): 54 to 224 s each on 16 vCPUs (Intel Xeon)."]}